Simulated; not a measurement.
{"formula": "Fr3CmSb2O6", "space_group": "P-3m1", "property": "effective masses", "method": {"name": "r²SCAN without spin–orbit coupling or phonons, as the bare bands' conductivity masses, averaged over each edge's carriers at 300 K", "program": "The DFT code and BoltzTraP2 26.3.1", "known_error": "We have no test on magnets or on f bands, whose masses depend strongly on the functional."}, "notes": ["A carrier's mass is the harmonic mean over directions.", "The distance to the next band is the least at one k-point, among the states within 0.1 eV of the edge.", "The masses are averaged over magnetic domains.", "The moments are held in their order, which a real crystal may have lost at 300 K. Another order, even of nearly the same energy, can halve or double a heavy mass.", "In reality an actinide's 5f bands are much changed by spin–orbit coupling and by correlation, which are left out, so the figures for any edge that is made of them are only a rough guide.", "The remaining notes are on the crystal's structure and ground state.", "Nearly all the compounds of Cm and Fr from which the hull is built are copies of like elements' compounds, so a missing competing phase is likelier than usual.", "The gap in r²SCAN is typically 20 to 30% too narrow, by our tests.", "With spin–orbit coupling a gap in r²SCAN is usually too narrow, so it needn't be nearer the real one than the gap without.", "r²SCAN can choose the wrong magnetic order, or give one to a crystal that really has none."], "caution": "The crystal's structure or ground state is in some doubt; see the notes after the results.", "values": {"electron_mass_mₑ": 1.9, "electron_masses_by_direction_mₑ": {"in the ab plane": 1.4, "along c": 5.2}, "electron_density_of_states_mass_mₑ": 3.4, "effective_density_of_conduction_states_at_300_K_per_cm3": 1.5e+20, "distance_to_the_next_conduction_band_of_its_spin_eV": 0.0, "hole_mass_mₑ": 1.7, "hole_masses_by_direction_mₑ": {"in the ab plane": 1.4, "along c": 2.8}, "hole_density_of_states_mass_mₑ": 1.7, "effective_density_of_valence_states_at_300_K_per_cm3": 5.8e+19, "distance_to_the_next_valence_band_of_its_spin_eV": 0.29}, "structure": {"cell": {"a": 6.398, "c": 8.09}, "sites": [["Fr", "1a", 0, 0, 0], ["Fr", "2d", "1/3", "2/3", 0.32], ["Cm", "1b", 0, 0, 0.5], ["Sb", "2d", "1/3", "2/3", 0.7758], ["O", "6i", 0.1769, 0.8231, 0.6663]], "relaxed_in": "r²SCAN", "starting_structure": "a guess, made by putting other elements into another crystal's structure, with its cell estimated from like compounds, by learned potentials and a fit to DFT's volumes"}, "ground_state": {"method": "r²SCAN", "program": "dft", "energy_above_hull_meV_per_atom": 0, "magnetic_order": "antiferromagnetic"}, "notes_on_the_results": {"notes": ["The magnetic cell is twice as large as the crystal's primitive cell. That folds the bands, so the next band can be the same one, brought from another wavevector.", "The remaining notes are on the crystal's structure and ground state.", "The ground state's band edges weren't searched for again with spin–orbit coupling, so its gap with that may be too wide."]}, "run_times": {"this_property": ["r²SCAN single point with band energies, 6 runs (24 atoms, 72 k-points, spin-polarised): from 41 s (bands at 35 k-points) to 9.6 min (bands at 244 k-points) on 16 vCPUs, summing to 31 min.", "BoltzTraP2, band interpolation and Boltzmann transport (24 atoms, 14 bands, 586 irreducible k-points): 20 s on 4 vCPUs (AMD EPYC).", "Together these used 8.3 vCPU-hours."]}}